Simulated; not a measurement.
{"reaction": "IrCl3 + CH3OH → IrH(CH3O)Cl3", "what": "Oxidative addition in the gas: the metal inserts into the O–H bond of CH3OH.", "about": "One reaction of two uncharged molecules in the gas. The first is a precursor for atomic layer or chemical vapour deposition, a fragment of one or the product of its earlier exchanges, and the other a co-reactant, etchant, by-product or radical that it may meet. Such reactions run where doses overlap, and are only analogues of those on a surface. The reaction was listed by rule, so the same pair may react faster in another way, and its molecules may never have been made. Each is taken as a monomer, though some, such as BH3 and many of Al's, dimerise. Formulas show which atoms are joined, and no multiple bonds.", "method": {"program": "PySCF 2.15.1, in Gaussian basis sets with density fitting. Elements beyond Kr have scalar-relativistic core potentials, and lighter ones no relativity.", "search": "The learned potential OrbMol-v2 searched each molecule's shapes, conformers and spins. It sought the path from random guesses with the bonds half made, and by drawing the free molecules together, and followed each saddle down on both sides. Isomers of one complex are taken to interconvert freely.", "structures": "The lowest few forms of each molecule and the lowest path's saddles were relaxed in ωB97X-D3(BJ), in def2-TZVP with def2-SVP on C and H. So were that path's intermediates, and the reactants' complex and the deepest one where the potential binds them by over 34 kJ/mol, in one whole spin. That functional also gave the harmonic vibrations (by finite differences), the dipoles, the Mayer bond orders and the Hirshfeld charges, whose free atoms are spherical, spin-restricted Hartree–Fock ones.", "energies": "Single points on those structures in def2-TZVPD, with no counterpoise correction. ωB97M-V is the main method, and each molecule has the spin that is lowest in it. Open shells are unrestricted, and so is a singlet saddle, pair's complex or molecule with a partly filled d shell, where ωB97X-D3(BJ) finds that lower. Those states were tested for stability only in that functional, from which the others start. The d⁰ molecules of Cr, Ru and Os were tested too, unless a doubt says otherwise, but are taken as open shells only where all four functionals prefer that by 8 kJ/mol or more, since exact exchange favours it. Other singlet molecules are restricted and untested. r²SCAN has no exact exchange, and usually puts barriers too low. Spin–orbit coupling is left out, but for the levels of free O, OH and halogen atoms, which are from separate first-order PBE0 runs in our DFT code.", "CCSD(T)": "On restricted Hartree–Fock orbitals with a frozen core, in def2-TZVPP, plus MP2's change on going to def2-QZVPP. It isn't extrapolated to a complete basis. Transition metals' outer s and p shells, and the d shells of Ga to Br and In to I, are correlated in these valence bases with no counterpoise correction, which overbinds their saddles and complexes (by up to 26 kJ/mol, or 39%, in a few tests in MP2).", "thermal_terms": "Ideal gases at 1 bar, of rigid rotors with unscaled harmonic vibrations, each in one conformer. The entropy of modes under about 100 cm⁻¹ is damped by Grimme's formula. All the methods share these terms.", "rates": "Transition-state theory from the free reactants over each saddle, with Eckart's tunnelling. That is in series with their meeting, as hard spheres 5 Å across, and with the products' parting, by detailed balance with such a meeting (or for a single product, with its falling apart at kT/h). They're forward rates, in the limit of high pressure, with any complex in a steady state. An error of 10 kJ/mol changes one eightfold at 300 °C. The shared entropies' error can be tenfold too, and isn't in the spread."}, "known_errors": ["Against measurements on small molecules, ωB97M-V missed three of our five marks. Its reaction enthalpies are off by 7 kJ/mol on average (8%) in 27 cases with no transition metal, which passed, and by 20 (24%) in 14 with one, which missed. Its 16 rates of abstraction are off threefold on average, which passed. Its 12 other rates are off twentyfold, and their changes between like cases by 106%, which missed. The worst are its only two of transition metals: Ti(NMe2)4 with NH3 is ten million times too slow, for no known reason, and Fe(CO)4 with H2, which changes spin, 20,000 times too fast. Its 20 activation energies are off by 7 kJ/mol (42%), which missed. In that order CCSD(T), which lacks that Ti case, is off by 6%, 16%, elevenfold, eightfold and 21%. Four more cases have no calculated rate. Nearly all the rates are of silanes and germanes, and none is of Mo, W, Ru, Rh or Ir, nor of an exchange between centres, a silylation, an addition to an oxo or a transfer of O.", "In 47 random cases with a rate, most of them small, a separate search from other random starts gave one over ten times higher in 1 (2%), by 300,000 times, and over ten times lower in 2.", "DFT refines only the potential's lowest saddle for a stage, unless that fails. "], "molecules": {"IrCl3": {"spin": "triplet", "other_spins_over_it_kJ_mol": {"singlet": {"ωB97M-V": 14.1, "PW6B95-D3(BJ)": 18.3, "PBE0-D3(BJ)": 24.4, "r²SCAN-D4": 32.8}}, "charges_e": ["Ir +0.28"], "dipole_D": 1.08, "symmetry_number": 2}, "CH3OH": {"spin": "singlet", "reacting_bonds": ["O–H 0.96 Å, order 0.98"], "charges_e": ["O -0.26"], "dipole_D": 1.78, "symmetry_number": 1}, "IrH(CH3O)Cl3": {"spin": "triplet", "other_spins_over_it_kJ_mol": {"singlet, as one determinant that mixes spins (⟨S²⟩ is 0.91 in ωB97M-V), so the pure spin's gap can be twice this": {"ωB97M-V": 18.3, "PW6B95-D3(BJ)": 15.0, "PBE0-D3(BJ)": 15.7, "r²SCAN-D4": 15.5}}, "reacting_bonds": ["Ir–O 1.87 Å, order 1.03", "Ir–H 1.53 Å, order 0.93"], "charges_e": ["Ir +0.42"], "dipole_D": 3.41, "symmetry_number": 1}}, "the_parted_bond_in_the_product": "O–H 2.48 Å, order 0.02", "reaction_enthalpy_at_298_K_kJ_mol": {"ωB97M-V": -10.0, "PW6B95-D3(BJ)": -25.7, "PBE0-D3(BJ)": -34.9, "r²SCAN-D4": -71.0, "CCSD(T)": -25.2, "range": "61.0 kJ/mol, 183% of their mean size", "signs": "agree"}, "of_which_zero_point_kJ_mol": -2.4, "reaction_entropy_at_298_K_J_mol_K": -164.8, "ωB97M-V_reaction_free_energy_at_1_bar_kJ_mol": {"100 °C": 51.5, "200 °C": 67.9, "300 °C": 83.9, "400 °C": 99.6}, "paths": [{"whole_spin": "triplet", "tries": 192, "path": "The lowest found. A lower one may exist.", "stages": [{"saddle_between": "the reactants' complex and the product, by descents in DFT", "imaginary_mode_cm-1": "1367i", "enthalpy_over_the_free_reactants_at_298_K_kJ_mol": {"ωB97M-V": 56.9, "PW6B95-D3(BJ)": 47.3, "PBE0-D3(BJ)": 38.6, "r²SCAN-D4": 7.4, "CCSD(T)": 44.2, "range": "49.5 kJ/mol, 127% of their mean size", "signs": "agree"}, "of_which_zero_point_kJ_mol": -7.3, "entropy_at_298_K_J_mol_K": -169.0, "parting": ["O–H 1.48 Å, order 0.26"], "forming": ["Ir–O 1.98 Å, order 0.72", "Ir–H 1.60 Å, order 0.69"], "charge_on_the_first_reactants_atoms_e": -0.12, "spin_on_them": 1.73, "structure_Å": "Ir 0.00 0.00 0.00; Cl 0.85 1.70 -1.12; Cl -2.08 0.83 -0.05; Cl 1.86 -1.24 -0.26; C 0.03 -2.39 1.89; H 0.22 -3.15 1.11; H 1.00 -2.07 2.30; H -0.60 -2.81 2.69; O -0.70 -1.30 1.33; H -0.17 0.06 1.59"}], "lowest_complexes_found": [{"what": "the reactants' complex", "enthalpy_over_the_free_reactants_at_298_K_kJ_mol": {"ωB97M-V": -132.1, "PW6B95-D3(BJ)": -116.0, "PBE0-D3(BJ)": -118.1, "r²SCAN-D4": -116.8, "range": "16.1 kJ/mol, 13% of their mean size", "signs": "agree"}, "entropy_at_298_K_J_mol_K": -157.0, "parting": ["O–H 0.97 Å, order 0.92"], "forming": ["Ir–O 2.08 Å, order 0.42", "Ir–H 2.54 Å, order 0.00"], "charge_on_the_first_reactants_atoms_e": -0.28, "spin_on_them": 1.95}]}], "rates": {"°C": [100, 200, 300, 400], "log10_rate_constant_cm3_per_molecule_and_s": {"ωB97M-V": [-22.6, -21.0, -19.8, -18.9], "PW6B95-D3(BJ)": [-21.3, -19.9, -18.9, -18.2], "PBE0-D3(BJ)": [-20.1, -18.9, -18.1, -17.5], "r²SCAN-D4": [-15.9, -15.6, -15.3, -15.1], "CCSD(T)": [-20.8, -19.6, -18.6, -17.9], "range": [6.7, 5.4, 4.5, 3.8]}, "ωB97M-V_log10_chance_per_collision": [-13.2, -11.6, -10.5, -9.7], "ωB97M-V_limited_at_300_°C_by": "a saddle", "ωB97M-V_tunnelling_factor_at_the_highest_saddle": [4.0, 2.3, 1.7, 1.5]}, "doubts": ["A single product has to lose its energy in collisions, so at a reactor's low pressure the rate can be far lower, or the product may fall apart in another way.", "An open 5d shell has strong spin–orbit coupling, which is left out, and can move these energies by tens of kJ/mol.", "Some of these results are doubtful; see the notes after them."], "notes_on_the_results": {"doubts": ["At 100 °C and 1 bar a complex's free energy in ωB97M-V is 73 kJ/mol under both the free reactants' and the products'. So once collisions have cooled it the pair can be held there, and the products may come far more slowly than this rate, which counts only free reactants."]}, "run_times": ["search over shapes, conformers and spins, with the learned potential OrbMol-v2, 3 runs (4 to 10 atoms): 12 to 76 s each on 4 vCPUs (AMD EPYC, Intel Xeon).", "ωB97X-D3(BJ) relaxations and vibrations, and single points in four functionals, in PySCF (4 atoms): 2,136 s on 16 vCPUs (AMD EPYC).", "ωB97X-D3(BJ) relaxations and vibrations, and single points in four functionals, in PySCF (6 atoms): 31 s on 4 vCPUs (AMD EPYC).", "ωB97X-D3(BJ) relaxations and vibrations, and single points in four functionals, in PySCF (10 atoms): 3,675 s on 8 vCPUs (Intel Xeon).", "search for a reaction's path, with the learned potential OrbMol-v2, 2 runs (10 atoms): 171 to 226 s each on 16 vCPUs (AMD EPYC, Intel Xeon).", "ωB97X-D3(BJ) saddle search and vibrations, and single points in four functionals, in PySCF (10 atoms): 2,324 s on 8 vCPUs (AMD EPYC).", "ωB97X-D3(BJ) relaxation of a complex, its vibrations, and single points in four functionals, in PySCF (10 atoms): 1,717 s on 8 vCPUs (AMD EPYC).", "CCSD(T) in a triple-zeta basis, and MP2 in that and a quadruple-zeta one, in PySCF, 2 runs (10 atoms): 6,043 to 7,442 s each on 32 vCPUs (AMD EPYC, Intel Xeon).", "CCSD(T) in a triple-zeta basis, and MP2 in that and a quadruple-zeta one, in PySCF (4 atoms): 628 s on 8 vCPUs (AMD EPYC).", "CCSD(T) in a triple-zeta basis, and MP2 in that and a quadruple-zeta one, in PySCF (6 atoms): 21 s on 4 vCPUs (AMD EPYC)."]}